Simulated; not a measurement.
{"series": "Thermal ALD from Ir(C2H4)2Cp and O2 and then H2", "what_changes": "the film or its face", "about": "These values are gathered from the members' own records, and the series may have further members that aren't given here. A pair of members is compared in the methods that have both. The methods disagree on it if two put it in opposite orders, each by more than any stated margin, and it's otherwise too close to tell if one is within that margin. Signs are counted likewise. A percentage is null where the mean size is within the margin. Agreement between methods doesn't show that they're right.", "quantities": [{"quantity": "the lowest temperature at which the film grows, limited or not, in K", "methods_and_checks": ["Our own mean-field simulations of thermal ALD on one face of the film, every 25 °C from 50 to 650 °C, with rate constants from plane-wave DFT: rev-vdW-DF2's structures and vibrations, and each functional's single points. Doses are 10 Pa of the precursor for 2 s and 100 Pa of each co-reactant for 10 s. optB88-vdW is close kin to rev-vdW-DF2, and RPBE has no dispersion, which can give a molecule a false barrier to landing. The model has only the film's own surface and buries free carbon only where a quantity says so, so it can miss the decomposition that ends a real window. It assumes that by-products never return, so that an uphill cycle can run, that a dose of Si or B limits itself, and that just one layer of a compound film can react in a cycle, and mixes freely. It also assumes that H and a co-reactant's own species don't crowd the precursor's, though in DFT's layers they do. Many windows rest on that, so a note gives rev-vdW-DF2's value with shared crowding where it differs. Each cycle has its own list of steps, whose choice can change a carbon-bearing precursor's growth hundreds of times, and decide whether there is any. A full layer can jam, since a step's products need their whole size in it, which can give a false lack of growth. Growth can be very sensitive to those sizes: making one residue 7% smaller cut one cycle's a hundredfold, and giving fragments that differ only in H their own sizes, in place of one, moved some onsets by over 200 K, in several functionals alike. Growth counts as the film's where it's near its composition, the precursor doesn't go on depositing with its residues, and no one foreign solid stays favoured, with over one atom a nm² of its foreign elements on the face, through all the doses (in unlimited growth, the precursor's) of the last cycle, or of most of the last ones where they swing. One usually is after some dose, so a real film may be impure. Growth doesn't count as self-limited where a longer dose of the precursor, or of a co-reactant with Al or Zn, was found to raise the deposit steeply, to several layers. All four functionals put every checked deposition from a halide, a carbonyl or RuO4 too far uphill, by about half of its enthalpy's mean size, so a lack of growth, or etching, may be false even where they agree. This model missed our pass mark against published processes (70% of each outcome right, and temperatures within 50 K, better than guessing their median and 75% in order). So did an earlier version, whose cases guided its changes. It ran at its own doses, on flat faces, and is fitted to no case, but wasn't built blind to any. Growth counted, self-limited or not, at any temperature that the paper tried, unless one foreign solid stayed favoured. The figures are rev-vdW-DF2's. Its new cases are too few for a pass. Of 6 processes that grew the metal, it grew it in 3, but all of those are just old cases with one more dose. In 6 that grew an oxide or a nitride, it grew no metal, but nothing else either. For 7 precursors, its temperatures of decomposition were a mean 219 K from the published ones (42% of the absolute temperature; +162 K with its sign), or 120 K (23%; +40 K) if their carbon can become graphite, against 85 K for guessing their median. Many of the published ones are only upper bounds, and one is disputed. On the old cases, which are no test of the changes, it grew the metal in 19 of the 24 that did (RPBE in 4, and rev-vdW-DF2 in 2 if every adsorbate crowds every other), and wrongly in 3 of the 11 that didn't. It was off by 78 K (16%; +58 K) in 18 lowest reported temperatures of growth, against 47 K for guessing, and by 267 K (50%; +255 K) in 8 of decomposition, or 126 K (24%; +37 K) with graphite, against 86 K. Temperatures outside 50 to 650 °C count as those ends, and without graphite 9 of the 15 precursors didn't decompose below 650 °C. Most of the processes that grew the metal burn the ligands of Ru, Rh or Ir, and none confirms the model's growth from a chloride, or of a silicide or an aluminide. The model also missed our pass mark on published processes for Co, Cu, Ni, Pt, W and four nitrides, with no silicide or aluminide among them. They were listed beforehand, but the model was then changed after runs on closely related cycles, and a few weren't calculated. In rev-vdW-DF2 it grew the metal in 13 of 15 that did (7 if every adsorbate crowds every other, and 4 in RPBE), though two of those were only a Cu precursor's own decomposition. The count stayed at 13 until more of nitrogen's steps were added, which made it 14, but that came after these results had been seen, so the gain is no test. It grew the metal in just 2 of 12 more that had been set aside as poorer tests. It grew a conducting nitride in 2 of 10 that did, and only from 450 °C. Of 28 that gave an oxide, another nitride or nothing, it wrongly grew the conductor in 11 (4 with that crowding), and nothing in 14. With O₂ or O₃ as the only co-reactant, all 12 processes of Co, Cu, Ni and W really gave oxides, but it gave the metal in 7. It was off by a mean 122 K (23% of the absolute temperature; +89 K with its sign) in 11 lowest reported temperatures of growth, most of all on the nitrides, against 79 K for guessing their median. In 11 temperatures of decomposition, many only bounds and none on Cu or Ni, it was off by 264 K (51%; +264 K), or 135 K (26%; +84 K) with graphite, against 66 K. Those figures count as 650 °C the 2 that didn't grow below that, and the 7 that didn't decompose (1 with graphite)."], "members": [{"member": "Ir(100)", "note": "None up to 923 K in RPBE. Perhaps lower in optB88-vdW. With shared crowding, 323 K. At 225 °C rev-vdW-DF2 favours solid C after Ir(C2H4)2Cp, by 0.74 eV an atom; and IrO2 after O2, by 0.49 eV an atom. The model keeps such atoms on top, for another dose to remove, so a real film may be less pure, or that solid. The precursor's carbon has no sink in the model's main runs, so any that stays shuts the face, and limits the growth by assumption. A lack of deposition by the precursor alone, or a window's upper end, is therefore no sign that it's stable. In the other limit, if its carbon can also become graphite with no barrier, which may be too easy, the precursor alone first goes on depositing at 250 °C in rev-vdW-DF2. Only bare C atoms and chains become graphite, so any other fragments can jam the face, and delay that by over 100 K. IrO2 or IrO3 leaves as fast as its vapour pressure in the model allows at 325 to 650 °C in rev-vdW-DF2; 500 to 650 °C in r²SCAN+rVV10; 350 to 650 °C in optB88-vdW. That rate is an upper bound, and the pressure can be several powers of ten off, so any etching, onset or end of growth there is unsure. Up to 400 °C the film is etched as IrO3 in only some functionals (400 °C in rev-vdW-DF2; 400 °C in optB88-vdW; 50 to 400 °C in RPBE), so that may be their error. At 50 °C that gas's vapour pressure is about 1e-21 Pa in rev-vdW-DF2, 1e-30 Pa in r²SCAN+rVV10, 1e-22 Pa in optB88-vdW and 1e2 Pa in RPBE.", "rev-vdW-DF2": 348.0, "r²SCAN+rVV10": 348.0, "optB88-vdW": 323.0}, {"member": "Ir(111)", "note": "None up to 923 K in RPBE. At 275 °C rev-vdW-DF2 favours solid C after Ir(C2H4)2Cp, by 0.79 eV an atom; and IrO2 after O2, by 0.43 eV an atom; and C after H2, by 0.12 eV an atom. The model keeps such atoms on top, for another dose to remove, so a real film may be less pure, or that solid. The precursor's carbon has no sink in the model's main runs, so any that stays shuts the face, and limits the growth by assumption. A lack of deposition by the precursor alone, or a window's upper end, is therefore no sign that it's stable. In the other limit, if its carbon can also become graphite with no barrier, which may be too easy, the precursor alone first goes on depositing at 400 °C in rev-vdW-DF2. Only bare C atoms and chains become graphite, so any other fragments can jam the face, and delay that by over 100 K. IrO2 or IrO3 leaves as fast as its vapour pressure in the model allows at 325 to 650 °C in rev-vdW-DF2; 500 to 650 °C in r²SCAN+rVV10; 325 to 650 °C in optB88-vdW. That rate is an upper bound, and the pressure can be several powers of ten off, so any etching, onset or end of growth there is unsure. Up to 400 °C the film is etched as IrO3 in only some functionals (400 °C in rev-vdW-DF2; 50 to 400 °C in RPBE), so that may be their error. At 50 °C that gas's vapour pressure is about 1e-21 Pa in rev-vdW-DF2, 1e-30 Pa in r²SCAN+rVV10, 1e-22 Pa in optB88-vdW and 1e2 Pa in RPBE.", "rev-vdW-DF2": 473.0, "r²SCAN+rVV10": 423.0, "optB88-vdW": 448.0}, {"member": "Ir(211)", "note": "Perhaps lower in rev-vdW-DF2 and RPBE. With shared crowding, 498 K. The cycles already deposit from 323 K in r²SCAN+rVV10 (solid C) and 323 K in optB88-vdW (solid IrO2), and only the favouring of that solid keeps this from counting. How much of it would form wasn't calculated. At 275 °C rev-vdW-DF2 favours solid C after Ir(C2H4)2Cp, by 1.11 eV an atom; and IrO2 after O2, by 0.44 eV an atom. The model keeps such atoms on top, for another dose to remove, so a real film may be less pure, or that solid. In the model all sites are alike, and each fragment and top has the best place that was found, so on this face every site can act as the step's edge, and the terraces have no paths of their own. As the precursor lands, a ligand already lets go of much of its hold on the metal, so its binding includes that, and its first barriers aren't those of the whole molecule. Whether a search finds such a form is partly chance, and can make similar precursors' binding differ by over 2 eV. The precursor's carbon has no sink in the model's main runs, so any that stays shuts the face, and limits the growth by assumption. A lack of deposition by the precursor alone, or a window's upper end, is therefore no sign that it's stable. In the other limit, if its carbon can also become graphite with no barrier, which may be too easy, the precursor alone first goes on depositing at 400 °C in rev-vdW-DF2. Only bare C atoms and chains become graphite, so any other fragments can jam the face, and delay that by over 100 K. IrO2 or IrO3 leaves as fast as its vapour pressure in the model allows at 325 to 650 °C in rev-vdW-DF2; 500 to 650 °C in r²SCAN+rVV10; 325 to 650 °C in optB88-vdW. That rate is an upper bound, and the pressure can be several powers of ten off, so any etching, onset or end of growth there is unsure. Up to 400 °C the film is etched as IrO3 in only some functionals (400 °C in rev-vdW-DF2; 175 to 400 °C in RPBE), so that may be their error. At 175 °C that gas's vapour pressure is about 1e-12 Pa in rev-vdW-DF2, 1e-19 Pa in r²SCAN+rVV10, 1e-13 Pa in optB88-vdW and 1e4 Pa in RPBE.", "rev-vdW-DF2": 323.0, "r²SCAN+rVV10": 348.0, "optB88-vdW": 423.0, "RPBE": 323.0}], "agreement": {"margin": 25.0, "all methods but RPBE": {"on_each_member's_sign": {"agree": 3, "disagree": 0}, "on_each_pair's_order": {"agree": 1, "disagree": 0, "too_close_to_tell": 2}}, "all methods": {"on_each_member's_sign": {"agree": 3, "disagree": 0}, "on_each_pair's_order": {"agree": 1, "disagree": 0, "too_close_to_tell": 2}}, "r²SCAN+rVV10 against rev-vdW-DF2": {"on_each_member's_sign": {"agree": 3, "disagree": 0}, "on_each_pair's_order": {"agree": 2, "disagree": 0, "too_close_to_tell": 1}, "mean_difference": -8.33, "mean_absolute_difference_as_percent_of_the_mean_size": 6.6, "mean_absolute_difference_in_changes_between_members_as_percent_of_their_mean_size": 50.0}, "optB88-vdW against rev-vdW-DF2": {"on_each_member's_sign": {"agree": 3, "disagree": 0}, "on_each_pair's_order": {"agree": 1, "disagree": 0, "too_close_to_tell": 2}, "mean_difference": 16.7, "mean_absolute_difference_as_percent_of_the_mean_size": 13.1, "mean_absolute_difference_in_changes_between_members_as_percent_of_their_mean_size": 83.3}}}, {"quantity": "the lowest temperature at which one dose of the precursor by itself leaves a C atom a nm² in broken ligands, in K", "methods_and_checks": ["Our own mean-field simulations of thermal ALD on one face of the film, every 25 °C from 50 to 650 °C, with rate constants from plane-wave DFT: rev-vdW-DF2's structures and vibrations, and each functional's single points. Doses are 10 Pa of the precursor for 2 s and 100 Pa of each co-reactant for 10 s. optB88-vdW is close kin to rev-vdW-DF2, and RPBE has no dispersion, which can give a molecule a false barrier to landing. The model has only the film's own surface and buries free carbon only where a quantity says so, so it can miss the decomposition that ends a real window. It assumes that by-products never return, so that an uphill cycle can run, that a dose of Si or B limits itself, and that just one layer of a compound film can react in a cycle, and mixes freely. It also assumes that H and a co-reactant's own species don't crowd the precursor's, though in DFT's layers they do. Many windows rest on that, so a note gives rev-vdW-DF2's value with shared crowding where it differs. Each cycle has its own list of steps, whose choice can change a carbon-bearing precursor's growth hundreds of times, and decide whether there is any. A full layer can jam, since a step's products need their whole size in it, which can give a false lack of growth. Growth can be very sensitive to those sizes: making one residue 7% smaller cut one cycle's a hundredfold, and giving fragments that differ only in H their own sizes, in place of one, moved some onsets by over 200 K, in several functionals alike. Growth counts as the film's where it's near its composition, the precursor doesn't go on depositing with its residues, and no one foreign solid stays favoured, with over one atom a nm² of its foreign elements on the face, through all the doses (in unlimited growth, the precursor's) of the last cycle, or of most of the last ones where they swing. One usually is after some dose, so a real film may be impure. Growth doesn't count as self-limited where a longer dose of the precursor, or of a co-reactant with Al or Zn, was found to raise the deposit steeply, to several layers. All four functionals put every checked deposition from a halide, a carbonyl or RuO4 too far uphill, by about half of its enthalpy's mean size, so a lack of growth, or etching, may be false even where they agree. This model missed our pass mark against published processes (70% of each outcome right, and temperatures within 50 K, better than guessing their median and 75% in order). So did an earlier version, whose cases guided its changes. It ran at its own doses, on flat faces, and is fitted to no case, but wasn't built blind to any. Growth counted, self-limited or not, at any temperature that the paper tried, unless one foreign solid stayed favoured. The figures are rev-vdW-DF2's. Its new cases are too few for a pass. Of 6 processes that grew the metal, it grew it in 3, but all of those are just old cases with one more dose. In 6 that grew an oxide or a nitride, it grew no metal, but nothing else either. For 7 precursors, its temperatures of decomposition were a mean 219 K from the published ones (42% of the absolute temperature; +162 K with its sign), or 120 K (23%; +40 K) if their carbon can become graphite, against 85 K for guessing their median. Many of the published ones are only upper bounds, and one is disputed. On the old cases, which are no test of the changes, it grew the metal in 19 of the 24 that did (RPBE in 4, and rev-vdW-DF2 in 2 if every adsorbate crowds every other), and wrongly in 3 of the 11 that didn't. It was off by 78 K (16%; +58 K) in 18 lowest reported temperatures of growth, against 47 K for guessing, and by 267 K (50%; +255 K) in 8 of decomposition, or 126 K (24%; +37 K) with graphite, against 86 K. Temperatures outside 50 to 650 °C count as those ends, and without graphite 9 of the 15 precursors didn't decompose below 650 °C. Most of the processes that grew the metal burn the ligands of Ru, Rh or Ir, and none confirms the model's growth from a chloride, or of a silicide or an aluminide. The model also missed our pass mark on published processes for Co, Cu, Ni, Pt, W and four nitrides, with no silicide or aluminide among them. They were listed beforehand, but the model was then changed after runs on closely related cycles, and a few weren't calculated. In rev-vdW-DF2 it grew the metal in 13 of 15 that did (7 if every adsorbate crowds every other, and 4 in RPBE), though two of those were only a Cu precursor's own decomposition. The count stayed at 13 until more of nitrogen's steps were added, which made it 14, but that came after these results had been seen, so the gain is no test. It grew the metal in just 2 of 12 more that had been set aside as poorer tests. It grew a conducting nitride in 2 of 10 that did, and only from 450 °C. Of 28 that gave an oxide, another nitride or nothing, it wrongly grew the conductor in 11 (4 with that crowding), and nothing in 14. With O₂ or O₃ as the only co-reactant, all 12 processes of Co, Cu, Ni and W really gave oxides, but it gave the metal in 7. It was off by a mean 122 K (23% of the absolute temperature; +89 K with its sign) in 11 lowest reported temperatures of growth, most of all on the nitrides, against 79 K for guessing their median. In 11 temperatures of decomposition, many only bounds and none on Cu or Ni, it was off by 264 K (51%; +264 K), or 135 K (26%; +84 K) with graphite, against 66 K. Those figures count as 650 °C the 2 that didn't grow below that, and the 7 that didn't decompose (1 with graphite)."], "members": [{"member": "Ir(100)", "note": "None up to 923 K in RPBE. Perhaps lower in rev-vdW-DF2, r²SCAN+rVV10 and optB88-vdW. The precursor's carbon has no sink in the model's main runs, so any that stays shuts the face, and limits the growth by assumption. A lack of deposition by the precursor alone, or a window's upper end, is therefore no sign that it's stable. In the other limit, if its carbon can also become graphite with no barrier, which may be too easy, the precursor alone first goes on depositing at 250 °C in rev-vdW-DF2. Only bare C atoms and chains become graphite, so any other fragments can jam the face, and delay that by over 100 K.", "rev-vdW-DF2": 323.0, "r²SCAN+rVV10": 323.0, "optB88-vdW": 323.0}, {"member": "Ir(111)", "note": "None up to 923 K in RPBE. Perhaps lower in rev-vdW-DF2, r²SCAN+rVV10 and optB88-vdW. The precursor's carbon has no sink in the model's main runs, so any that stays shuts the face, and limits the growth by assumption. A lack of deposition by the precursor alone, or a window's upper end, is therefore no sign that it's stable. In the other limit, if its carbon can also become graphite with no barrier, which may be too easy, the precursor alone first goes on depositing at 400 °C in rev-vdW-DF2. Only bare C atoms and chains become graphite, so any other fragments can jam the face, and delay that by over 100 K.", "rev-vdW-DF2": 323.0, "r²SCAN+rVV10": 323.0, "optB88-vdW": 323.0}, {"member": "Ir(211)", "note": "Perhaps lower in rev-vdW-DF2, r²SCAN+rVV10, optB88-vdW and RPBE. In the model all sites are alike, and each fragment and top has the best place that was found, so on this face every site can act as the step's edge, and the terraces have no paths of their own. As the precursor lands, a ligand already lets go of much of its hold on the metal, so its binding includes that, and its first barriers aren't those of the whole molecule. Whether a search finds such a form is partly chance, and can make similar precursors' binding differ by over 2 eV. The precursor's carbon has no sink in the model's main runs, so any that stays shuts the face, and limits the growth by assumption. A lack of deposition by the precursor alone, or a window's upper end, is therefore no sign that it's stable. In the other limit, if its carbon can also become graphite with no barrier, which may be too easy, the precursor alone first goes on depositing at 400 °C in rev-vdW-DF2. Only bare C atoms and chains become graphite, so any other fragments can jam the face, and delay that by over 100 K.", "rev-vdW-DF2": 323.0, "r²SCAN+rVV10": 323.0, "optB88-vdW": 323.0, "RPBE": 323.0}], "agreement": {"margin": 25.0, "all methods but RPBE": {"on_each_member's_sign": {"agree": 3, "disagree": 0}, "on_each_pair's_order": {"agree": 0, "disagree": 0, "too_close_to_tell": 3}}, "all methods": {"on_each_member's_sign": {"agree": 3, "disagree": 0}, "on_each_pair's_order": {"agree": 0, "disagree": 0, "too_close_to_tell": 3}}, "r²SCAN+rVV10 against rev-vdW-DF2": {"on_each_member's_sign": {"agree": 3, "disagree": 0}, "on_each_pair's_order": {"agree": 0, "disagree": 0, "too_close_to_tell": 3}, "mean_difference": 0.0, "mean_absolute_difference_as_percent_of_the_mean_size": 0.0, "mean_absolute_difference_in_changes_between_members_as_percent_of_their_mean_size": null}, "optB88-vdW against rev-vdW-DF2": {"on_each_member's_sign": {"agree": 3, "disagree": 0}, "on_each_pair's_order": {"agree": 0, "disagree": 0, "too_close_to_tell": 3}, "mean_difference": 0.0, "mean_absolute_difference_as_percent_of_the_mean_size": 0.0, "mean_absolute_difference_in_changes_between_members_as_percent_of_their_mean_size": null}}}, {"quantity": "the lowest temperature at which the precursor by itself goes on depositing if its carbon can also become graphite with no barrier, in K", "methods_and_checks": ["Our own mean-field simulations of thermal ALD on one face of the film, every 25 °C from 50 to 650 °C, with rate constants from plane-wave DFT: rev-vdW-DF2's structures and vibrations, and each functional's single points. Doses are 10 Pa of the precursor for 2 s and 100 Pa of each co-reactant for 10 s. optB88-vdW is close kin to rev-vdW-DF2, and RPBE has no dispersion, which can give a molecule a false barrier to landing. The model has only the film's own surface and buries free carbon only where a quantity says so, so it can miss the decomposition that ends a real window. It assumes that by-products never return, so that an uphill cycle can run, that a dose of Si or B limits itself, and that just one layer of a compound film can react in a cycle, and mixes freely. It also assumes that H and a co-reactant's own species don't crowd the precursor's, though in DFT's layers they do. Many windows rest on that, so a note gives rev-vdW-DF2's value with shared crowding where it differs. Each cycle has its own list of steps, whose choice can change a carbon-bearing precursor's growth hundreds of times, and decide whether there is any. A full layer can jam, since a step's products need their whole size in it, which can give a false lack of growth. Growth can be very sensitive to those sizes: making one residue 7% smaller cut one cycle's a hundredfold, and giving fragments that differ only in H their own sizes, in place of one, moved some onsets by over 200 K, in several functionals alike. Growth counts as the film's where it's near its composition, the precursor doesn't go on depositing with its residues, and no one foreign solid stays favoured, with over one atom a nm² of its foreign elements on the face, through all the doses (in unlimited growth, the precursor's) of the last cycle, or of most of the last ones where they swing. One usually is after some dose, so a real film may be impure. Growth doesn't count as self-limited where a longer dose of the precursor, or of a co-reactant with Al or Zn, was found to raise the deposit steeply, to several layers. All four functionals put every checked deposition from a halide, a carbonyl or RuO4 too far uphill, by about half of its enthalpy's mean size, so a lack of growth, or etching, may be false even where they agree. This model missed our pass mark against published processes (70% of each outcome right, and temperatures within 50 K, better than guessing their median and 75% in order). So did an earlier version, whose cases guided its changes. It ran at its own doses, on flat faces, and is fitted to no case, but wasn't built blind to any. Growth counted, self-limited or not, at any temperature that the paper tried, unless one foreign solid stayed favoured. The figures are rev-vdW-DF2's. Its new cases are too few for a pass. Of 6 processes that grew the metal, it grew it in 3, but all of those are just old cases with one more dose. In 6 that grew an oxide or a nitride, it grew no metal, but nothing else either. For 7 precursors, its temperatures of decomposition were a mean 219 K from the published ones (42% of the absolute temperature; +162 K with its sign), or 120 K (23%; +40 K) if their carbon can become graphite, against 85 K for guessing their median. Many of the published ones are only upper bounds, and one is disputed. On the old cases, which are no test of the changes, it grew the metal in 19 of the 24 that did (RPBE in 4, and rev-vdW-DF2 in 2 if every adsorbate crowds every other), and wrongly in 3 of the 11 that didn't. It was off by 78 K (16%; +58 K) in 18 lowest reported temperatures of growth, against 47 K for guessing, and by 267 K (50%; +255 K) in 8 of decomposition, or 126 K (24%; +37 K) with graphite, against 86 K. Temperatures outside 50 to 650 °C count as those ends, and without graphite 9 of the 15 precursors didn't decompose below 650 °C. Most of the processes that grew the metal burn the ligands of Ru, Rh or Ir, and none confirms the model's growth from a chloride, or of a silicide or an aluminide. The model also missed our pass mark on published processes for Co, Cu, Ni, Pt, W and four nitrides, with no silicide or aluminide among them. They were listed beforehand, but the model was then changed after runs on closely related cycles, and a few weren't calculated. In rev-vdW-DF2 it grew the metal in 13 of 15 that did (7 if every adsorbate crowds every other, and 4 in RPBE), though two of those were only a Cu precursor's own decomposition. The count stayed at 13 until more of nitrogen's steps were added, which made it 14, but that came after these results had been seen, so the gain is no test. It grew the metal in just 2 of 12 more that had been set aside as poorer tests. It grew a conducting nitride in 2 of 10 that did, and only from 450 °C. Of 28 that gave an oxide, another nitride or nothing, it wrongly grew the conductor in 11 (4 with that crowding), and nothing in 14. With O₂ or O₃ as the only co-reactant, all 12 processes of Co, Cu, Ni and W really gave oxides, but it gave the metal in 7. It was off by a mean 122 K (23% of the absolute temperature; +89 K with its sign) in 11 lowest reported temperatures of growth, most of all on the nitrides, against 79 K for guessing their median. In 11 temperatures of decomposition, many only bounds and none on Cu or Ni, it was off by 264 K (51%; +264 K), or 135 K (26%; +84 K) with graphite, against 66 K. Those figures count as 650 °C the 2 that didn't grow below that, and the 7 that didn't decompose (1 with graphite)."], "members": [{"member": "Ir(100)", "note": "No temperature can be given in RPBE. With shared crowding, 573 K. The precursor's carbon has no sink in the model's main runs, so any that stays shuts the face, and limits the growth by assumption. A lack of deposition by the precursor alone, or a window's upper end, is therefore no sign that it's stable. In the other limit, if its carbon can also become graphite with no barrier, which may be too easy, the precursor alone first goes on depositing at 250 °C in rev-vdW-DF2. Only bare C atoms and chains become graphite, so any other fragments can jam the face, and delay that by over 100 K.", "rev-vdW-DF2": 523.0, "r²SCAN+rVV10": 573.0, "optB88-vdW": 523.0}, {"member": "Ir(111)", "note": "No temperature can be given in RPBE. The precursor's carbon has no sink in the model's main runs, so any that stays shuts the face, and limits the growth by assumption. A lack of deposition by the precursor alone, or a window's upper end, is therefore no sign that it's stable. In the other limit, if its carbon can also become graphite with no barrier, which may be too easy, the precursor alone first goes on depositing at 400 °C in rev-vdW-DF2. Only bare C atoms and chains become graphite, so any other fragments can jam the face, and delay that by over 100 K.", "rev-vdW-DF2": 673.0, "r²SCAN+rVV10": 698.0, "optB88-vdW": 673.0}, {"member": "Ir(211)", "note": "Perhaps lower in r²SCAN+rVV10. In the model all sites are alike, and each fragment and top has the best place that was found, so on this face every site can act as the step's edge, and the terraces have no paths of their own. As the precursor lands, a ligand already lets go of much of its hold on the metal, so its binding includes that, and its first barriers aren't those of the whole molecule. Whether a search finds such a form is partly chance, and can make similar precursors' binding differ by over 2 eV. The precursor's carbon has no sink in the model's main runs, so any that stays shuts the face, and limits the growth by assumption. A lack of deposition by the precursor alone, or a window's upper end, is therefore no sign that it's stable. In the other limit, if its carbon can also become graphite with no barrier, which may be too easy, the precursor alone first goes on depositing at 400 °C in rev-vdW-DF2. Only bare C atoms and chains become graphite, so any other fragments can jam the face, and delay that by over 100 K.", "rev-vdW-DF2": 673.0, "r²SCAN+rVV10": 323.0, "optB88-vdW": 673.0, "RPBE": 623.0}], "agreement": {"margin": 25.0, "all methods but RPBE": {"on_each_member's_sign": {"agree": 3, "disagree": 0}, "on_each_pair's_order": {"agree": 1, "disagree": 1, "too_close_to_tell": 1}}, "all methods": {"on_each_member's_sign": {"agree": 3, "disagree": 0}, "on_each_pair's_order": {"agree": 1, "disagree": 1, "too_close_to_tell": 1}}, "r²SCAN+rVV10 against rev-vdW-DF2": {"on_each_member's_sign": {"agree": 3, "disagree": 0}, "on_each_pair's_order": {"agree": 1, "disagree": 1, "too_close_to_tell": 1}, "mean_difference": -91.7, "mean_absolute_difference_as_percent_of_the_mean_size": 22.7, "mean_absolute_difference_in_changes_between_members_as_percent_of_their_mean_size": 266.7}, "optB88-vdW against rev-vdW-DF2": {"on_each_member's_sign": {"agree": 3, "disagree": 0}, "on_each_pair's_order": {"agree": 2, "disagree": 0, "too_close_to_tell": 1}, "mean_difference": 0.0, "mean_absolute_difference_as_percent_of_the_mean_size": 0.0, "mean_absolute_difference_in_changes_between_members_as_percent_of_their_mean_size": 0.0}}}, {"quantity": "the width of the film's window of self-limited growth up to 400 °C, in K (25 for each temperature in it)", "methods_and_checks": ["Our own mean-field simulations of thermal ALD on one face of the film, every 25 °C from 50 to 650 °C, with rate constants from plane-wave DFT: rev-vdW-DF2's structures and vibrations, and each functional's single points. Doses are 10 Pa of the precursor for 2 s and 100 Pa of each co-reactant for 10 s. optB88-vdW is close kin to rev-vdW-DF2, and RPBE has no dispersion, which can give a molecule a false barrier to landing. The model has only the film's own surface and buries free carbon only where a quantity says so, so it can miss the decomposition that ends a real window. It assumes that by-products never return, so that an uphill cycle can run, that a dose of Si or B limits itself, and that just one layer of a compound film can react in a cycle, and mixes freely. It also assumes that H and a co-reactant's own species don't crowd the precursor's, though in DFT's layers they do. Many windows rest on that, so a note gives rev-vdW-DF2's value with shared crowding where it differs. Each cycle has its own list of steps, whose choice can change a carbon-bearing precursor's growth hundreds of times, and decide whether there is any. A full layer can jam, since a step's products need their whole size in it, which can give a false lack of growth. Growth can be very sensitive to those sizes: making one residue 7% smaller cut one cycle's a hundredfold, and giving fragments that differ only in H their own sizes, in place of one, moved some onsets by over 200 K, in several functionals alike. Growth counts as the film's where it's near its composition, the precursor doesn't go on depositing with its residues, and no one foreign solid stays favoured, with over one atom a nm² of its foreign elements on the face, through all the doses (in unlimited growth, the precursor's) of the last cycle, or of most of the last ones where they swing. One usually is after some dose, so a real film may be impure. Growth doesn't count as self-limited where a longer dose of the precursor, or of a co-reactant with Al or Zn, was found to raise the deposit steeply, to several layers. All four functionals put every checked deposition from a halide, a carbonyl or RuO4 too far uphill, by about half of its enthalpy's mean size, so a lack of growth, or etching, may be false even where they agree. This model missed our pass mark against published processes (70% of each outcome right, and temperatures within 50 K, better than guessing their median and 75% in order). So did an earlier version, whose cases guided its changes. It ran at its own doses, on flat faces, and is fitted to no case, but wasn't built blind to any. Growth counted, self-limited or not, at any temperature that the paper tried, unless one foreign solid stayed favoured. The figures are rev-vdW-DF2's. Its new cases are too few for a pass. Of 6 processes that grew the metal, it grew it in 3, but all of those are just old cases with one more dose. In 6 that grew an oxide or a nitride, it grew no metal, but nothing else either. For 7 precursors, its temperatures of decomposition were a mean 219 K from the published ones (42% of the absolute temperature; +162 K with its sign), or 120 K (23%; +40 K) if their carbon can become graphite, against 85 K for guessing their median. Many of the published ones are only upper bounds, and one is disputed. On the old cases, which are no test of the changes, it grew the metal in 19 of the 24 that did (RPBE in 4, and rev-vdW-DF2 in 2 if every adsorbate crowds every other), and wrongly in 3 of the 11 that didn't. It was off by 78 K (16%; +58 K) in 18 lowest reported temperatures of growth, against 47 K for guessing, and by 267 K (50%; +255 K) in 8 of decomposition, or 126 K (24%; +37 K) with graphite, against 86 K. Temperatures outside 50 to 650 °C count as those ends, and without graphite 9 of the 15 precursors didn't decompose below 650 °C. Most of the processes that grew the metal burn the ligands of Ru, Rh or Ir, and none confirms the model's growth from a chloride, or of a silicide or an aluminide. The model also missed our pass mark on published processes for Co, Cu, Ni, Pt, W and four nitrides, with no silicide or aluminide among them. They were listed beforehand, but the model was then changed after runs on closely related cycles, and a few weren't calculated. In rev-vdW-DF2 it grew the metal in 13 of 15 that did (7 if every adsorbate crowds every other, and 4 in RPBE), though two of those were only a Cu precursor's own decomposition. The count stayed at 13 until more of nitrogen's steps were added, which made it 14, but that came after these results had been seen, so the gain is no test. It grew the metal in just 2 of 12 more that had been set aside as poorer tests. It grew a conducting nitride in 2 of 10 that did, and only from 450 °C. Of 28 that gave an oxide, another nitride or nothing, it wrongly grew the conductor in 11 (4 with that crowding), and nothing in 14. With O₂ or O₃ as the only co-reactant, all 12 processes of Co, Cu, Ni and W really gave oxides, but it gave the metal in 7. It was off by a mean 122 K (23% of the absolute temperature; +89 K with its sign) in 11 lowest reported temperatures of growth, most of all on the nitrides, against 79 K for guessing their median. In 11 temperatures of decomposition, many only bounds and none on Cu or Ni, it was off by 264 K (51%; +264 K), or 135 K (26%; +84 K) with graphite, against 66 K. Those figures count as 650 °C the 2 that didn't grow below that, and the 7 that didn't decompose (1 with graphite)."], "members": [{"member": "Ir(100)", "note": "With shared crowding, 275 K. The precursor's own deposition leaves 175 K of rev-vdW-DF2's window if its carbon can also become graphite with no barrier. At 225 °C rev-vdW-DF2 favours solid C after Ir(C2H4)2Cp, by 0.74 eV an atom; and IrO2 after O2, by 0.49 eV an atom. The model keeps such atoms on top, for another dose to remove, so a real film may be less pure, or that solid. The precursor's carbon has no sink in the model's main runs, so any that stays shuts the face, and limits the growth by assumption. A lack of deposition by the precursor alone, or a window's upper end, is therefore no sign that it's stable. In the other limit, if its carbon can also become graphite with no barrier, which may be too easy, the precursor alone first goes on depositing at 250 °C in rev-vdW-DF2. Only bare C atoms and chains become graphite, so any other fragments can jam the face, and delay that by over 100 K. IrO2 or IrO3 leaves as fast as its vapour pressure in the model allows at 325 to 650 °C in rev-vdW-DF2; 500 to 650 °C in r²SCAN+rVV10; 350 to 650 °C in optB88-vdW. That rate is an upper bound, and the pressure can be several powers of ten off, so any etching, onset or end of growth there is unsure. Up to 400 °C the film is etched as IrO3 in only some functionals (400 °C in rev-vdW-DF2; 400 °C in optB88-vdW; 50 to 400 °C in RPBE), so that may be their error. At 50 °C that gas's vapour pressure is about 1e-21 Pa in rev-vdW-DF2, 1e-30 Pa in r²SCAN+rVV10, 1e-22 Pa in optB88-vdW and 1e2 Pa in RPBE.", "rev-vdW-DF2": 300.0, "r²SCAN+rVV10": 350.0, "optB88-vdW": 350.0, "RPBE": 0.0}, {"member": "Ir(111)", "note": "With shared crowding, 50 K. At 275 °C rev-vdW-DF2 favours solid C after Ir(C2H4)2Cp, by 0.79 eV an atom; and IrO2 after O2, by 0.43 eV an atom; and C after H2, by 0.12 eV an atom. The model keeps such atoms on top, for another dose to remove, so a real film may be less pure, or that solid. The precursor's carbon has no sink in the model's main runs, so any that stays shuts the face, and limits the growth by assumption. A lack of deposition by the precursor alone, or a window's upper end, is therefore no sign that it's stable. In the other limit, if its carbon can also become graphite with no barrier, which may be too easy, the precursor alone first goes on depositing at 400 °C in rev-vdW-DF2. Only bare C atoms and chains become graphite, so any other fragments can jam the face, and delay that by over 100 K. IrO2 or IrO3 leaves as fast as its vapour pressure in the model allows at 325 to 650 °C in rev-vdW-DF2; 500 to 650 °C in r²SCAN+rVV10; 325 to 650 °C in optB88-vdW. That rate is an upper bound, and the pressure can be several powers of ten off, so any etching, onset or end of growth there is unsure. Up to 400 °C the film is etched as IrO3 in only some functionals (400 °C in rev-vdW-DF2; 50 to 400 °C in RPBE), so that may be their error. At 50 °C that gas's vapour pressure is about 1e-21 Pa in rev-vdW-DF2, 1e-30 Pa in r²SCAN+rVV10, 1e-22 Pa in optB88-vdW and 1e2 Pa in RPBE.", "rev-vdW-DF2": 175.0, "r²SCAN+rVV10": 275.0, "optB88-vdW": 225.0, "RPBE": 0.0}, {"member": "Ir(211)", "note": "With shared crowding, 150 K. At 275 °C rev-vdW-DF2 favours solid C after Ir(C2H4)2Cp, by 1.11 eV an atom; and IrO2 after O2, by 0.44 eV an atom. The model keeps such atoms on top, for another dose to remove, so a real film may be less pure, or that solid. In the model all sites are alike, and each fragment and top has the best place that was found, so on this face every site can act as the step's edge, and the terraces have no paths of their own. As the precursor lands, a ligand already lets go of much of its hold on the metal, so its binding includes that, and its first barriers aren't those of the whole molecule. Whether a search finds such a form is partly chance, and can make similar precursors' binding differ by over 2 eV. The precursor's carbon has no sink in the model's main runs, so any that stays shuts the face, and limits the growth by assumption. A lack of deposition by the precursor alone, or a window's upper end, is therefore no sign that it's stable. In the other limit, if its carbon can also become graphite with no barrier, which may be too easy, the precursor alone first goes on depositing at 400 °C in rev-vdW-DF2. Only bare C atoms and chains become graphite, so any other fragments can jam the face, and delay that by over 100 K. IrO2 or IrO3 leaves as fast as its vapour pressure in the model allows at 325 to 650 °C in rev-vdW-DF2; 500 to 650 °C in r²SCAN+rVV10; 325 to 650 °C in optB88-vdW. That rate is an upper bound, and the pressure can be several powers of ten off, so any etching, onset or end of growth there is unsure. Up to 400 °C the film is etched as IrO3 in only some functionals (400 °C in rev-vdW-DF2; 175 to 400 °C in RPBE), so that may be their error. At 175 °C that gas's vapour pressure is about 1e-12 Pa in rev-vdW-DF2, 1e-19 Pa in r²SCAN+rVV10, 1e-13 Pa in optB88-vdW and 1e4 Pa in RPBE.", "rev-vdW-DF2": 250.0, "r²SCAN+rVV10": 200.0, "optB88-vdW": 275.0, "RPBE": 125.0}], "agreement": {"margin": 25.0, "all methods but RPBE": {"on_each_member's_sign": {"agree": 3, "disagree": 0}, "on_each_pair's_order": {"agree": 2, "disagree": 1}}, "all methods": {"on_each_member's_sign": {"agree": 1, "disagree": 0, "too_close_to_tell": 2}, "on_each_pair's_order": {"agree": 0, "disagree": 2, "too_close_to_tell": 1}}, "r²SCAN+rVV10 against rev-vdW-DF2": {"on_each_member's_sign": {"agree": 3, "disagree": 0}, "on_each_pair's_order": {"agree": 2, "disagree": 1}, "mean_difference": 33.3, "mean_absolute_difference_as_percent_of_the_mean_size": 27.6, "mean_absolute_difference_in_changes_between_members_as_percent_of_their_mean_size": 120.0}, "optB88-vdW against rev-vdW-DF2": {"on_each_member's_sign": {"agree": 3, "disagree": 0}, "on_each_pair's_order": {"agree": 3, "disagree": 0}, "mean_difference": 41.7, "mean_absolute_difference_as_percent_of_the_mean_size": 17.2, "mean_absolute_difference_in_changes_between_members_as_percent_of_their_mean_size": 20.0}, "RPBE against rev-vdW-DF2": {"on_each_member's_sign": {"agree": 1, "disagree": 0, "too_close_to_tell": 2}, "on_each_pair's_order": {"agree": 1, "disagree": 1, "too_close_to_tell": 1}, "mean_difference": -200.0, "mean_absolute_difference_as_percent_of_the_mean_size": 82.8, "mean_absolute_difference_in_changes_between_members_as_percent_of_their_mean_size": 140.0}}}]}